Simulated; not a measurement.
{"formula": "BaSrGeO4", "space_group": "P2_12_12_1", "property": "Bader charges", "method": {"name": "r²SCAN, with Bader's analysis of the density", "program": "our DFT code", "known_error": "In our tests on over 100 crystals, our DFT code's and VASP's mean charges of an element differed by 0.01 e in the median, and by about 0.3 e at most, in perchlorates, where our DFT code's match a calculation with all the electrons."}, "notes": ["A Bader charge is not an oxidation state: in a salt it's usually smaller, and in an alloy it also counts how the atoms share the space.", "Our own script averages the atoms' charges, and gives any maximum of the density on a bond between two like atoms of a non-metal or metalloid to those atoms.", "The remaining notes are on the crystal's structure and ground state.", "The gap in r²SCAN is typically 20 to 30% too narrow, by our tests."], "values": {"mean_charges_e": {"Ba": 1.59, "Sr": 1.64, "Ge": 2.35, "O": -1.4}, "mean_basin_volumes_Å3": {"Ba": 23.8, "Sr": 16.4, "Ge": 7.6, "O": 15.5}}, "structure": {"cell": {"a": 5.917, "b": 7.406, "c": 10.024}, "sites": [["Ba", "4a", 0.0153, 0.0851, 0.419], ["Sr", "4a", 0.018, 0.2475, 0.7995], ["Ge", "4a", 0.0163, 0.5301, 0.4166], ["O", "4a", 0.0049, 0.4154, 0.5713], ["O", "4a", 0.0954, 0.7538, 0.4447], ["O", "4a", 0.2385, 0.4377, 0.3217], ["O", "4a", 0.2376, 0.9879, 0.169]], "relaxed_in": "r²SCAN", "starting_structure": "a guess, made by putting other elements into another crystal's structure, and relaxing or resizing it with learned potentials"}, "ground_state": {"method": "r²SCAN", "program": "our DFT code", "energy_above_hull_meV_per_atom": 0, "magnetic_order": "none"}, "run_times": {"this_property": ["Our DFT code, r²SCAN single point with Bader charges (28 atoms, 90 k-points): 19 s on 16 vCPUs (AMD EPYC)."]}}